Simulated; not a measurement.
{"material": "R-3m KPrS₂(0001) on I4/mmm Bi₂O₂Te(112)", "family": "junctions of semiconductors and insulators", "design": {"substrate": "Bi2O2Te", "film": "KPrS2", "fit": 1}, "method": "One abrupt interface between two stoichiometric slabs in vacuum, at 0 K, with the film strained to the substrate. Indices are on the axes of each space group's standard setting. Each crystal was relaxed beforehand in r²SCAN+rVV10 in VASP. The learned potential PET-MAD ranked its faces and endings, and with D3 chose the arrangement, and but for magnetic metals and some other magnets set the film's thinning and inner displacements and each slab's far face, which DFT holds as they are. r²SCAN+rVV10 in our DFT code (PAW, 480 eV, dipole correction) relaxed up to 6 Å on each side of the interface, and the same atoms of each slab alone, for up to three pairs of endings. The values are those of the pair with the highest work of separation less the cost of its two cuts, which is the potential's less what the bare slabs gain in DFT. Band edges are those of the unstrained bulk crystals in HSE06, plus any spin–orbit shift, lined up by the atoms' potentials in each slab's middle, and followed to the interface along any field there. The spin–orbit shifts of Bi₂O₂Te are HSE06's own, on that build. They're how far the whole zone's edges move, against the mean potential, when the coupling is turned on. The spin–orbit shifts of KPrS₂ are from r²SCAN in VASP.", "check_against_measurements": {"summary": "The valence offsets were compared with published measurements on 103 pairs, whatever face was measured, and the conduction offsets on 40, many of them derived from measured gaps. They were 0.91 and 0.93 eV off (root mean square). Half of the valence offsets were within 0.38 eV, but 19 missed by over 1 eV, and the worst by 3.9 eV. Sorted afterwards, those with a face that is said to be made neutral by a partly filled plane, or with a warning of a field, did no better than predicting no change, and those with a gap of over 6 eV were about 1.2 eV off. The work and the dipole are unchecked. About a fifth of the library was added after this comparison: most of its magnets, ordered alloys and semimetals, every crystal of over 24 atoms, and those with Pr, Nd or a noble gas.", "properties": {"valence offset": {"bar": "missed, with a mean error in a change of 0.92 eV, against a bar of 0.35 and 1.76 for predicting no change", "least_change_taken_as_resolved": "0.95 eV"}, "conduction offset": {"bar": "missed, with a mean error in a change of 0.70 eV, against a bar of 0.35 and 1.42 for predicting no change", "least_change_taken_as_resolved": "0.95 eV"}}}, "known_limit": "Our DFT code often warns that a k-mesh, which is shifted off Γ, lacks the crystal's symmetry. For 107 bulk crystals with that warning, the HSE06 gaps were within 0.1 eV of VASP's. Its effect on the slabs is untested.", "warnings": ["The 4f electrons of Pr are held in the core, as for a trivalent atom, by pslibrary's PAW files with an added f projector that was set by agreement with VASP.", "In real KPrS₂, 4f levels can lie inside this gap, which may then be narrower, and neither code has them.", "Nothing tests how far the two crystals would react in time, or whether this interface could be grown. Other faces, endings or oxygen contents can give very different values."], "caution": "Some of these results are doubtful; see the notes after them.", "substrate": {"formula": "Bi2O2Te", "space_group": "I4/mmm", "lattice_lengths_A": [3.98, 3.98, 12.696], "face": "(112)", "cells_in_the_ending": 1, "outer_planes_before_relaxing": "Bi, O₂Te at 0.8 Å, Bi at 1.6 Å, Bi at 2.6 Å", "on_the_relaxed_bare_face": "each element's outermost atom lies at a depth of 0.0 Å for Bi, 0.3 Å for Te and 0.5 Å for O", "hse06_gap_eV": 0.1, "r2scan_rvv10_gap_without_spin_orbit_coupling_eV": 0.18, "spin_orbit_coupling_included": true, "bare_ionisation_energy_eV": 4.63, "bare_electron_affinity_eV": 4.54}, "film": {"formula": "KPrS2", "space_group": "R-3m", "lattice_lengths_A": [4.207, 4.207, 21.896], "face": "(0001)", "cells_in_the_ending": 2, "outer_planes_before_relaxing": "K, S₂ at 2.1 Å", "on_the_relaxed_bare_face": "each element's outermost atom lies at a depth of 0.0 Å for K, 1.8 Å for S and 3.4 Å for Pr", "note": "The lattice lengths are the unstrained crystal's, and the bare levels the strained film's.", "hse06_gap_eV": 3.08, "r2scan_rvv10_gap_without_spin_orbit_coupling_eV": 2.54, "spin_orbit_coupling_included": true, "bare_ionisation_energy_eV": 2.62, "bare_electron_affinity_eV": -0.46}, "fit": "8 cells of KPrS₂(0001) on 3 of Bi₂O₂Te(112), with [10-10] along [11-1], in 117.2 Å² and 231 atoms; the film is strained by +0.3% and −4.7% in the plane and +2.1% along its normal", "values": {"valence_offset_eV": -0.56, "conduction_offset_eV": 2.42, "work_of_separation_J_per_m2": 0.58, "shortest_distance_across_A": 2.57, "interface_dipole_eV": -2.59, "alignment": "straddling (type I), with the lower conduction edge in Bi₂O₂Te and the higher valence edge in Bi₂O₂Te"}, "standard_errors": {}, "definitions": {"valence_offset_eV": "The film's valence edge less the substrate's.", "conduction_offset_eV": "The film's conduction edge less the substrate's.", "work_of_separation_J_per_m2": "The energy to part the interface into two relaxed slabs, with the film still strained.", "shortest_distance_across_A": "The shortest distance between an atom of the substrate and one of the film.", "interface_dipole_eV": "How far joining raises the film's levels against the substrate's, from where a common vacuum level puts them."}, "search": ["the learned potential PET-MAD, with D3's dispersion, relaxed 32 placings, and has a work of separation of 0.66 J/m² for this one", "Bi₂O₂Te ends, before relaxing and in one cell of its face, in Bi, O₂Te at 0.8 Å, Bi at 1.6 Å, Bi at 2.6 Å", "KPrS₂(0001) is made neutral by a partly filled outer plane, and ends, before relaxing and in 2 cells of its face, in K, S₂ at 2.1 Å", "the potential has no spin, and was given La in place of Pr"], "other_endings": [], "bonding": "shortest distance across 2.57 Å (K–O, the film's atom first); contacts within 1.17 times their covalent radii and 0.7 Å of both atoms' shortest: K–O 5.1 per nm² at 2.57–3.07 Å, S–Bi 0.9 per nm² at 2.85 Å, K–Bi 1.7 per nm² at 3.18–3.49 Å, K–Te 0.9 per nm² at 3.31 Å", "structure": {"cell_A": [[0.0, 6.944, 0.0], [-16.884, 0.0, 0.0], [0.0, 0.0, 60.48]], "symbols": "Bi O O Te Bi Bi O O Te Bi Bi O O Te Bi Bi O O Te Bi Bi O O Te Bi Bi O O Te Bi Bi O O Te Bi Bi O O Te Bi Bi O O Te Bi Bi O O Te Bi Bi O O Te Bi Bi O O Te Bi Bi O O Te Bi Bi O O Te Bi Bi O O Te Bi Bi O O Te Bi Bi O O Te Bi Bi O O Te Bi Bi O O Te Bi Bi O O Te Bi Bi O O Te Bi Bi O O Te Bi Bi O O Te Bi Bi O O Te Bi Bi O O Te Bi Bi O O Te Bi Bi O O Te Bi K S S Pr Pr S S K K S S Pr Pr S S K K S S Pr Pr S S K K S S Pr Pr S S K K S S Pr Pr S S K K S S Pr Pr S S K K S S Pr Pr S S K K S S Pr Pr S S K K S S Pr Pr S S K K S S Pr Pr S S K K S S Pr Pr S S K K S S Pr Pr S S K", "substrate_atoms": 135, "positions_from_the_learned_potential_A": [[-8.44, 0.49, 7.88], [-7.12, 5.73, 8.32], [-9.77, 5.73, 8.32], [-11.26, 2.13, 8.14], [-8.44, 4.11, 9.01], [-11.26, 6.27, 9.85], [-9.83, 4.5, 10.78], [-7.06, 4.5, 10.78], [-8.44, 1.05, 10.77], [-5.63, 2.87, 11.51], [-8.44, 5.06, 12.55], [-7.04, 3.37, 13.34], [-9.85, 3.37, 13.34], [-11.26, 6.84, 13.34], [-8.44, 1.68, 14.13], [-11.26, 3.92, 15.13], [-9.85, 2.23, 15.92], [-7.04, 2.23, 15.92], [-8.44, 5.7, 15.92], [-5.63, 0.54, 16.7], [-8.44, 2.78, 17.7], [-7.04, 1.09, 18.49], [-9.85, 1.09, 18.49], [-11.26, 4.56, 18.49], [-8.44, 6.34, 19.28], [-11.26, 1.64, 20.27], [-9.85, 6.89, 21.06], [-7.04, 6.89, 21.06], [-8.44, 3.42, 21.06], [-5.63, 5.2, 21.85], [-8.44, 0.5, 22.84], [-7.04, 5.75, 23.63], [-9.85, 5.75, 23.63], [-11.26, 2.28, 23.63], [-8.47, 4.07, 24.34], [-11.27, 6.28, 25.44], [-9.84, 4.62, 26.17], [-7.04, 4.62, 26.16], [-8.47, 1.16, 26.27], [-5.63, 2.87, 27.07], [-8.42, 5.06, 27.83], [-7.09, 3.44, 28.68], [-9.76, 3.43, 28.68], [-11.29, 0.13, 28.93], [-8.43, 1.74, 29.21], [-2.81, 0.49, 7.88], [-1.49, 5.73, 8.32], [-4.14, 5.73, 8.32], [-5.63, 2.13, 8.14], [-2.82, 4.11, 9.01], [-5.63, 6.27, 9.85], [-4.2, 4.5, 10.78], [-1.43, 4.5, 10.78], [-2.82, 1.05, 10.77], [-0.0, 2.87, 11.51], [-2.81, 5.06, 12.55], [-1.41, 3.37, 13.34], [-4.22, 3.37, 13.34], [-5.63, 6.84, 13.34], [-2.81, 1.68, 14.13], [-5.63, 3.92, 15.13], [-4.22, 2.23, 15.92], [-1.41, 2.23, 15.92], [-2.81, 5.7, 15.92], [-0.0, 0.54, 16.7], [-2.81, 2.78, 17.7], [-1.41, 1.09, 18.49], [-4.22, 1.09, 18.49], [-5.63, 4.56, 18.49], [-2.81, 6.34, 19.28], [-5.63, 1.64, 20.27], [-4.22, 6.89, 21.06], [-1.41, 6.89, 21.06], [-2.81, 3.42, 21.06], [-0.0, 5.2, 21.85], [-2.81, 0.5, 22.84], [-1.41, 5.75, 23.63], [-4.22, 5.75, 23.63], [-5.63, 2.28, 23.63], [-2.78, 4.07, 24.37], [-5.62, 6.28, 25.42], [-4.21, 4.62, 26.18], [-1.43, 4.63, 26.18], [-2.79, 1.15, 26.26], [-16.8, 2.83, 27.2], [-2.81, 5.03, 27.87], [-1.51, 3.39, 28.65], [-4.15, 3.41, 28.65], [-5.64, 0.13, 28.81], [-2.85, 1.69, 29.19], [-14.07, 0.49, 7.88], [-12.74, 5.73, 8.32], [-15.4, 5.73, 8.32], [-0.01, 2.13, 8.14], [-14.07, 4.11, 9.01], [-0.0, 6.27, 9.85], [-15.46, 4.5, 10.78], [-12.69, 4.5, 10.78], [-14.07, 1.05, 10.77], [-11.26, 2.87, 11.51], [-14.07, 5.06, 12.55], [-12.66, 3.37, 13.34], [-15.48, 3.37, 13.34], [0.0, 6.84, 13.34], [-14.07, 1.68, 14.13], [-16.88, 3.92, 15.13], [-15.48, 2.23, 15.92], [-12.66, 2.23, 15.92], [-14.07, 5.7, 15.92], [-11.26, 0.54, 16.7], [-14.07, 2.78, 17.7], [-12.66, 1.09, 18.49], [-15.48, 1.09, 18.49], [0.0, 4.56, 18.49], [-14.07, 6.34, 19.28], [-16.88, 1.64, 20.27], [-15.48, 6.89, 21.06], [-12.66, 6.89, 21.06], [-14.07, 3.42, 21.06], [-11.26, 5.2, 21.85], [-14.07, 0.5, 22.84], [-12.66, 5.75, 23.63], [-15.48, 5.75, 23.63], [0.0, 2.28, 23.63], [-14.07, 4.04, 24.32], [-16.88, 6.27, 25.43], [-15.47, 4.61, 26.17], [-12.68, 4.62, 26.18], [-14.06, 1.16, 26.24], [-11.32, 2.88, 27.2], [-14.1, 5.15, 27.79], [-12.73, 3.53, 28.79], [-15.42, 3.53, 28.82], [-16.83, 0.15, 28.91], [-14.04, 1.92, 29.53], [-1.1, 4.29, 52.6], [-15.87, 3.16, 50.8], [-1.1, 6.61, 50.75], [-1.1, 2.01, 49.18], [-3.21, 5.51, 49.14], [-3.21, 0.93, 47.54], [-1.1, 4.36, 47.54], [-3.21, 3.25, 45.45], [-1.1, 6.72, 45.45], [-1.1, 2.07, 43.33], [-15.87, 5.54, 43.33], [-3.21, 0.93, 41.73], [-1.1, 4.41, 41.73], [-1.1, 6.74, 40.13], [-3.21, 3.27, 40.13], [-1.1, 2.09, 38.0], [-3.21, 5.56, 38.0], [-15.89, 1.0, 35.98], [-1.08, 4.44, 35.93], [-1.15, 6.8, 34.3], [-3.21, 3.31, 34.29], [-3.16, 5.63, 32.64], [-1.09, 2.18, 32.75], [-0.64, 4.44, 30.83], [-5.32, 4.29, 52.6], [-3.21, 3.16, 50.8], [-5.32, 6.61, 50.75], [-5.32, 2.01, 49.18], [-7.43, 5.51, 49.14], [-7.43, 0.93, 47.54], [-5.32, 4.36, 47.54], [-7.43, 3.25, 45.45], [-5.32, 6.72, 45.45], [-5.32, 2.07, 43.33], [-3.21, 5.54, 43.33], [-7.43, 0.93, 41.73], [-5.32, 4.41, 41.73], [-5.32, 6.74, 40.13], [-7.43, 3.27, 40.13], [-5.32, 2.09, 38.0], [-7.43, 5.56, 38.0], [-3.22, 0.96, 35.94], [-5.31, 4.45, 35.94], [-5.29, 6.77, 34.24], [-7.41, 3.31, 34.32], [-7.48, 5.67, 32.75], [-5.32, 2.18, 32.77], [-5.48, 4.37, 30.74], [-9.54, 4.29, 52.6], [-7.43, 3.16, 50.8], [-9.54, 6.61, 50.75], [-9.54, 2.01, 49.18], [-11.65, 5.51, 49.14], [-11.65, 0.93, 47.54], [-9.54, 4.36, 47.54], [-11.65, 3.25, 45.45], [-9.54, 6.72, 45.45], [-9.54, 2.07, 43.33], [-7.43, 5.54, 43.33], [-11.65, 0.93, 41.73], [-9.54, 4.41, 41.73], [-9.54, 6.74, 40.13], [-11.65, 3.27, 40.13], [-9.54, 2.09, 38.0], [-11.65, 5.56, 38.0], [-7.38, 0.97, 35.97], [-9.56, 4.43, 35.93], [-9.48, 6.84, 34.38], [-11.63, 3.31, 34.27], [-11.66, 5.76, 32.96], [-9.52, 2.21, 32.7], [-9.81, 4.71, 30.96], [-13.76, 4.29, 52.6], [-11.65, 3.16, 50.8], [-13.76, 6.61, 50.75], [-13.76, 2.01, 49.18], [-15.87, 5.51, 49.14], [-15.87, 0.93, 47.54], [-13.76, 4.36, 47.54], [-15.87, 3.25, 45.45], [-13.76, 6.72, 45.45], [-13.76, 2.07, 43.33], [-11.65, 5.54, 43.33], [-15.87, 0.93, 41.73], [-13.76, 4.41, 41.73], [-13.76, 6.74, 40.13], [-15.87, 3.27, 40.13], [-13.76, 2.09, 38.0], [-15.87, 5.56, 38.0], [-11.64, 1.03, 35.99], [-13.75, 4.44, 35.9], [-13.77, 6.87, 34.42], [-15.89, 3.31, 34.29], [-15.82, 5.74, 32.89], [-13.79, 2.29, 32.4], [-13.66, 5.17, 30.94]], "relaxed_positions_A": [[-8.44, 0.49, 7.88], [-7.12, 5.73, 8.32], [-9.77, 5.73, 8.32], [-11.26, 2.13, 8.14], [-8.44, 4.11, 9.01], [-11.26, 6.27, 9.85], [-9.83, 4.5, 10.78], [-7.06, 4.5, 10.78], [-8.44, 1.05, 10.77], [-5.63, 2.87, 11.51], [-8.44, 5.06, 12.55], [-7.04, 3.37, 13.34], [-9.85, 3.37, 13.34], [-11.26, 6.84, 13.34], [-8.44, 1.68, 14.13], [-11.26, 3.92, 15.13], [-9.85, 2.23, 15.92], [-7.04, 2.23, 15.92], [-8.44, 5.7, 15.92], [-5.63, 0.54, 16.7], [-8.44, 2.78, 17.7], [-7.04, 1.09, 18.49], [-9.85, 1.09, 18.49], [-11.26, 4.56, 18.49], [-8.44, 6.34, 19.28], [-11.26, 1.64, 20.27], [-9.85, 6.89, 21.06], [-7.04, 6.89, 21.06], [-8.44, 3.42, 21.06], [-5.63, 5.2, 21.85], [-8.44, 0.5, 22.84], [-7.04, 5.75, 23.63], [-9.85, 5.75, 23.63], [-11.26, 2.28, 23.63], [-8.47, 4.07, 24.4], [-11.27, 6.3, 25.43], [-9.83, 4.65, 26.19], [-7.06, 4.64, 26.18], [-8.47, 1.17, 26.3], [-5.65, 2.84, 27.14], [-8.41, 5.1, 27.84], [-7.11, 3.47, 28.72], [-9.76, 3.46, 28.7], [-11.31, 0.17, 28.91], [-8.47, 1.8, 29.35], [-2.81, 0.49, 7.88], [-1.49, 5.73, 8.32], [-4.14, 5.73, 8.32], [-5.63, 2.13, 8.14], [-2.82, 4.11, 9.01], [-5.63, 6.27, 9.85], [-4.2, 4.5, 10.78], [-1.43, 4.5, 10.78], [-2.82, 1.05, 10.77], [-0.0, 2.87, 11.51], [-2.81, 5.06, 12.55], [-1.41, 3.37, 13.34], [-4.22, 3.37, 13.34], [-5.63, 6.84, 13.34], [-2.81, 1.68, 14.13], [-5.63, 3.92, 15.13], [-4.22, 2.23, 15.92], [-1.41, 2.23, 15.92], [-2.81, 5.7, 15.92], [0.0, 0.54, 16.7], [-2.81, 2.78, 17.7], [-1.41, 1.09, 18.49], [-4.22, 1.09, 18.49], [-5.63, 4.56, 18.49], [-2.81, 6.34, 19.28], [-5.63, 1.64, 20.27], [-4.22, 6.89, 21.06], [-1.41, 6.89, 21.06], [-2.81, 3.42, 21.06], [0.0, 5.2, 21.85], [-2.81, 0.5, 22.84], [-1.41, 5.75, 23.63], [-4.22, 5.75, 23.63], [-5.63, 2.28, 23.63], [-2.79, 4.07, 24.41], [-5.62, 6.29, 25.43], [-4.2, 4.64, 26.18], [-1.44, 4.65, 26.18], [-2.8, 1.16, 26.3], [-16.81, 2.84, 27.23], [-2.83, 5.06, 27.88], [-1.52, 3.41, 28.67], [-4.15, 3.42, 28.68], [-5.64, 0.16, 28.81], [-2.83, 1.75, 29.31], [-14.07, 0.49, 7.88], [-12.74, 5.73, 8.32], [-15.4, 5.73, 8.32], [-0.01, 2.13, 8.14], [-14.07, 4.11, 9.01], [-0.0, 6.27, 9.85], [-15.46, 4.5, 10.78], [-12.69, 4.5, 10.78], [-14.07, 1.05, 10.77], [-11.26, 2.87, 11.51], [-14.07, 5.06, 12.55], [-12.66, 3.37, 13.34], [-15.48, 3.37, 13.34], [0.0, 6.84, 13.34], [-14.07, 1.68, 14.13], [-16.88, 3.92, 15.13], [-15.48, 2.23, 15.92], [-12.66, 2.23, 15.92], [-14.07, 5.7, 15.92], [-11.26, 0.54, 16.7], [-14.07, 2.78, 17.7], [-12.66, 1.09, 18.49], [-15.48, 1.09, 18.49], [0.0, 4.56, 18.49], [-14.07, 6.34, 19.28], [-16.88, 1.64, 20.27], [-15.48, 6.89, 21.06], [-12.66, 6.89, 21.06], [-14.07, 3.42, 21.06], [-11.26, 5.2, 21.85], [-14.07, 0.5, 22.84], [-12.66, 5.75, 23.63], [-15.48, 5.75, 23.63], [0.0, 2.28, 23.63], [-14.07, 4.05, 24.38], [-16.89, 6.3, 25.43], [-15.45, 4.64, 26.17], [-12.69, 4.64, 26.18], [-14.06, 1.17, 26.21], [-11.32, 2.89, 27.23], [-14.11, 5.19, 27.79], [-12.74, 3.55, 28.8], [-15.42, 3.55, 28.81], [-16.83, 0.17, 28.87], [-14.03, 1.94, 29.57], [-1.08, 4.32, 52.56], [-15.85, 3.2, 50.77], [-1.08, 6.64, 50.71], [-1.08, 2.05, 49.15], [-3.19, 5.54, 49.1], [-3.19, 0.96, 47.51], [-1.08, 4.39, 47.5], [-3.19, 3.28, 45.42], [-1.08, 6.75, 45.42], [-1.08, 2.1, 43.29], [-15.85, 5.57, 43.29], [-3.19, 0.97, 41.69], [-1.08, 4.44, 41.69], [-1.08, 6.78, 40.1], [-3.19, 3.3, 40.1], [-1.08, 2.12, 37.97], [-3.19, 5.6, 37.97], [-15.87, 1.05, 35.89], [-1.08, 4.47, 35.84], [-1.13, 6.83, 34.24], [-3.2, 3.34, 34.21], [-3.15, 5.68, 32.6], [-1.09, 2.21, 32.65], [-0.66, 4.51, 30.82], [-5.3, 4.32, 52.56], [-3.19, 3.2, 50.77], [-5.3, 6.64, 50.71], [-5.3, 2.05, 49.15], [-7.41, 5.54, 49.1], [-7.41, 0.96, 47.51], [-5.3, 4.39, 47.5], [-7.41, 3.28, 45.42], [-5.3, 6.75, 45.42], [-5.3, 2.1, 43.29], [-3.19, 5.57, 43.29], [-7.41, 0.97, 41.69], [-5.3, 4.44, 41.69], [-5.3, 6.78, 40.1], [-7.41, 3.3, 40.1], [-5.3, 2.12, 37.97], [-7.41, 5.6, 37.97], [-3.2, 1.0, 35.85], [-5.29, 4.48, 35.84], [-5.27, 6.81, 34.19], [-7.37, 3.34, 34.23], [-7.46, 5.72, 32.7], [-5.29, 2.2, 32.68], [-5.46, 4.43, 30.75], [-9.52, 4.32, 52.56], [-7.41, 3.2, 50.77], [-9.52, 6.64, 50.71], [-9.52, 2.05, 49.15], [-11.64, 5.54, 49.1], [-11.63, 0.96, 47.51], [-9.52, 4.39, 47.5], [-11.63, 3.28, 45.42], [-9.52, 6.75, 45.42], [-9.52, 2.1, 43.29], [-7.41, 5.57, 43.29], [-11.63, 0.97, 41.69], [-9.52, 4.44, 41.69], [-9.52, 6.78, 40.1], [-11.63, 3.3, 40.1], [-9.52, 2.12, 37.97], [-11.63, 5.6, 37.97], [-7.37, 1.01, 35.87], [-9.53, 4.46, 35.82], [-9.47, 6.87, 34.32], [-11.58, 3.35, 34.21], [-11.65, 5.81, 32.9], [-9.48, 2.23, 32.56], [-9.77, 4.79, 30.94], [-13.74, 4.32, 52.56], [-11.63, 3.2, 50.77], [-13.74, 6.64, 50.71], [-13.74, 2.05, 49.15], [-15.86, 5.54, 49.1], [-15.85, 0.96, 47.51], [-13.74, 4.39, 47.5], [-15.85, 3.28, 45.42], [-13.74, 6.75, 45.42], [-13.74, 2.1, 43.29], [-11.63, 5.57, 43.29], [-15.85, 0.97, 41.69], [-13.74, 4.44, 41.69], [-13.74, 6.78, 40.1], [-15.85, 3.3, 40.1], [-13.74, 2.12, 37.97], [-15.85, 5.6, 37.97], [-11.62, 1.08, 35.89], [-13.73, 4.44, 35.81], [-13.76, 6.86, 34.4], [-15.92, 3.35, 34.24], [-15.8, 5.78, 32.83], [-13.77, 2.3, 32.38], [-13.65, 5.13, 30.94]], "largest_force_eV_per_A": 0.034}, "notes_on_the_results": {"warnings": ["Spin–orbit coupling may close or invert Bi₂O₂Te's gap, so its edges may be out by a few tenths of an eV.", "KPrS₂'s bare levels, and so the dipole, are those of its partly filled plane, and may be far from a real surface's. So may the line-up, where the crystals hardly bond.", "The comparison with measurements had no search of the whole zone, and took every spin–orbit shift from r²SCAN, so it doesn't test how the edges of Bi₂O₂Te are found here."]}, "run_times": ["structure search with the learned potential PET-MAD and D3 (231 atoms): 414 s on 16 vCPUs (AMD EPYC).", "r²SCAN+rVV10 potentials and edges of a bulk crystal in our DFT code, 2 runs (4 to 5 atoms): 5 s each on 16 vCPUs (AMD EPYC, Intel Xeon).", "HSE06 band edges of a bulk crystal in our DFT code (5 atoms): 6 s on 16 vCPUs (AMD EPYC).", "HSE06 band edges of a bulk crystal in our DFT code (4 atoms): 12 s on 16 vCPUs (AMD EPYC).", "r²SCAN+rVV10 relaxation of a slab in our DFT code, 3 runs (96 to 231 atoms): 124 to 2,551 s each on 16 vCPUs (Intel Xeon).", "r²SCAN+rVV10 single point of a slab in our DFT code (231 atoms): 864 s on 60 vCPUs (Intel Xeon).", "r²SCAN+rVV10 single point of a slab in our DFT code, 2 runs (96 to 135 atoms): 146 to 337 s each on 16 vCPUs (Intel Xeon).", "HSE06 band edges of Bi₂O₂Te, at listed points and over the zone, in our DFT code (5 atoms): 12 s on 16 vCPUs (AMD EPYC).", "HSE06 band edges of Bi₂O₂Te over the zone, without and with spin–orbit coupling, each started from r²SCAN, in our DFT code (5 atoms): 234 s on 16 vCPUs (Intel Xeon).", "HSE06 band edges of KPrS₂, at listed points and over the zone, in our DFT code (4 atoms): 9 s on 16 vCPUs (Intel Xeon)."]}